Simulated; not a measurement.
{"property": "wetting of a surface by a metal: the energies of its first pseudomorphic layers", "metal": "Mg", "substrate": "monolayer WSe₂", "series": ["Whole layers on monolayer WSe₂, by the metal", "Whole layers of Mg, by the substrate"], "slab": "It's one free-standing layer. Its cell has 3 atoms.", "method": "Plane-wave PAW DFT, with a dipole correction, a 15×15 k-mesh and 0.15 eV of Gaussian smearing, from which the energies are extrapolated to none. r²SCAN+rVV10 (cutoff 450 eV) chose the structures. PBEsol (420 eV) and rev-vdW-DF2 (420 eV) relaxed those again wherever they give a value, with no wider search. Each of these has its own lattice constant. In the DFT code each final energy had a search for lower electronic states with collinear spins, which doesn't try every magnetic order. There is no spin–orbit, zero-point or thermal term, and no vibrations were calculated. The free atom is in each method's lowest state, which needn't be the real atom's.", "search": "Each layer has one atom in the face's smallest cell. It was relaxed from several symmetric places on each of the lowest stacks so far. Each method then relaxed the best again from a shifted start with no symmetry, while the other places may be saddles. Structures in which the metal tears the sheet weren't searched for, and can lie lower. The face's smallest cell allows nothing with a longer period, such as a slightly denser or looser layer, a dislocation, a ripple, or an alloy or antiferromagnetic order within a layer, any of which could lie lower. The clean face is unreconstructed too, which favours wetting where the real one reconstructs.", "definitions": "A layer's energy is the best stack's with it less the best without it, for each atom, over the unstrained bulk metal. If the first is negative, a whole layer is lower than large islands on this bare surface, so the metal wets it in equilibrium. If it's positive, this pseudomorphic layer alone doesn't wet.", "known_errors": "This method missed our own mark against measurements. In r²SCAN+rVV10 the first layer's sign gave the observed growth in 29 of 35 pairs, and wrongly said 'wets' in 1 and 'does not wet' in 5, while guessing that metals alone are wetted gets 29. Most of the latter misses are cobalt's. Real growth needn't be in equilibrium, and no nitride or carbide was among those pairs. On twelve of their own faces, metals' layers, which should be zero, were within 0.04 eV of it (about 1% of their cohesive energies). The smallest cell can hold a layer that isn't stable. ", "layers'_energies_over_the_bulk_metal_eV": {"layer 1": {"r²SCAN+rVV10": 0.48, "PBEsol": 0.46, "rev-vdW-DF2": 0.39}, "layer 2": {"r²SCAN+rVV10": 0.08, "PBEsol": 0.07, "rev-vdW-DF2": 0.08}, "layer 3": {"r²SCAN+rVV10": 0.04, "PBEsol": 0.03, "rev-vdW-DF2": 0.03}}, "agreement_on_the_sign": {"layer 1": "all 3 methods agree", "layer 2": "all 3 methods agree", "layer 3": "too close to tell, as a value is within 0.04 eV of zero"}, "first_layer's_change_of_the_surface_energy_J_per_m2": {"r²SCAN+rVV10": 0.81, "PBEsol": 0.8, "rev-vdW-DF2": 0.66}, "first_layer's_binding_against_free_atoms_eV": {"r²SCAN+rVV10": 1.34, "PBEsol": 1.25, "rev-vdW-DF2": 0.98}, "free_atom's_unpaired_electrons": {"r²SCAN+rVV10": 0.0, "PBEsol": 0.0, "rev-vdW-DF2": 0.0}, "bulk_metal_cohesive_energy_eV": {"r²SCAN+rVV10": 1.82, "PBEsol": 1.72, "rev-vdW-DF2": 1.37}, "in_r²SCAN+rVV10": {"surface_cell_ang": [[3.299, 0.0], [1.65, 2.857]], "bulk_metal": "hcp, with a = 3.177 Å and c = 5.141 Å", "principal_strains_of_the_layers_percent": {"against its own hcp (0001)": [3.9, 3.9]}, "clean_slab": {"highest_filled_and_lowest_empty_level_on_the_mesh_from_the_vacuum_eV": [-5.35, -3.64]}, "with 1 layer": {"neighbours_beneath_from_the_first_layer_up": ["1 Se at 2.83 Å, and straight above Se at a depth of 2.83 Å"], "Hirshfeld_moments_from_the_first_layer_up_muB": [0.0], "work_function_eV": 3.16, "atoms_ang": ["Se 1.650 0.479 1.778", "W 0.000 -0.474 3.444", "Se 1.650 0.479 5.116", "Mg 3.299 3.326 7.945"]}, "with 2 layers": {"neighbours_beneath_from_the_first_layer_up": ["1 Se at 2.80 Å, and straight above Se at a depth of 2.80 Å", "3 Mg at 3.09 Å, and straight above W at a depth of 6.91 Å"], "Hirshfeld_moments_from_the_first_layer_up_muB": [0.0, 0.0], "work_function_eV": 3.37, "atoms_ang": ["Se 1.483 0.379 1.833", "W -0.166 -0.574 3.499", "Se 1.483 0.379 5.177", "Mg 3.138 3.239 7.974", "Mg 6.434 5.142 10.406"]}, "with 3 layers": {"neighbours_beneath_from_the_first_layer_up": ["1 Se at 2.78 Å, and straight above Se at a depth of 2.78 Å", "3 Mg at 3.09 Å, and straight above W at a depth of 6.90 Å", "3 Mg at 3.13 Å, and straight above Mg at a depth of 4.91 Å"], "Hirshfeld_moments_from_the_first_layer_up_muB": [0.0, 0.0, 0.0], "work_function_eV": 3.53, "atoms_ang": ["Se 1.484 0.379 1.837", "W -0.165 -0.573 3.503", "Se 1.484 0.379 5.183", "Mg 3.135 3.237 7.967", "Mg 6.434 5.142 10.403", "Mg 8.084 6.094 12.881"]}}, "run_times": ["r²SCAN+rVV10 scan of a sheet's lattice constant in the DFT code (3 atoms): 15 s on 8 vCPUs (AMD EPYC).", "r²SCAN+rVV10 relaxation of a clean slab (3 atoms): 20 s on 16 vCPUs (AMD EPYC).", "r²SCAN+rVV10 relaxation of whole layers, with the search for lower states, in the DFT code, 12 runs (4 to 6 atoms): 53 to 107 s each on 8 vCPUs (AMD EPYC).", "r²SCAN+rVV10 relaxation of whole layers from a shifted start, with no symmetry, in the DFT code, 3 runs (4 to 6 atoms): 20 to 28 s each on 8 vCPUs (AMD EPYC).", "PBEsol scan of a sheet's lattice constant in the DFT code (3 atoms): 18 s on 8 vCPUs (AMD EPYC).", "PBEsol relaxation of a clean slab (3 atoms): 4 s on 16 vCPUs (AMD EPYC).", "PBEsol relaxation of whole layers, with the search for lower states, in the DFT code, 3 runs (4 to 6 atoms): 31 to 66 s each on 8 vCPUs (AMD EPYC).", "PBEsol relaxation of whole layers from a shifted start, with no symmetry, in the DFT code, 3 runs (4 to 6 atoms): 16 to 19 s each on 8 vCPUs (AMD EPYC).", "rev-vdW-DF2 scan of a sheet's lattice constant in the DFT code (3 atoms): 22 s on 8 vCPUs (AMD EPYC).", "rev-vdW-DF2 relaxation of a clean slab (3 atoms): 6 s on 16 vCPUs (AMD EPYC).", "rev-vdW-DF2 relaxation of whole layers, with the search for lower states, in the DFT code, 3 runs (4 to 6 atoms): 45 to 60 s each on 8 vCPUs (AMD EPYC).", "rev-vdW-DF2 relaxation of whole layers from a shifted start, with no symmetry, in the DFT code, 3 runs (4 to 6 atoms): 20 to 22 s each on 8 vCPUs (AMD EPYC).", "r²SCAN+rVV10 single point of a clean slab, with the search for lower states, in the DFT code (3 atoms): 19 s on 16 vCPUs (AMD EPYC).", "r²SCAN+rVV10 states of a free atom in the DFT code (1 atoms): 36 s on 8 vCPUs (AMD EPYC).", "r²SCAN+rVV10 relaxation of a bulk metal in the DFT code (2 atoms): 15 s on 8 vCPUs (AMD EPYC).", "PBEsol single point of a clean slab, with the search for lower states, in the DFT code (3 atoms): 12 s on 16 vCPUs (AMD EPYC).", "PBEsol states of a free atom in the DFT code (1 atoms): 6 s on 8 vCPUs (AMD EPYC).", "PBEsol relaxation of a bulk metal in the DFT code (2 atoms): 7 s on 8 vCPUs (AMD EPYC).", "rev-vdW-DF2 single point of a clean slab, with the search for lower states, in the DFT code (3 atoms): 13 s on 16 vCPUs (AMD EPYC).", "rev-vdW-DF2 states of a free atom in the DFT code (1 atoms): 15 s on 8 vCPUs (AMD EPYC).", "rev-vdW-DF2 relaxation of a bulk metal in the DFT code (2 atoms): 13 s on 8 vCPUs (AMD EPYC)."]}